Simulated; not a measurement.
{"formula": "MgTaF6", "space_group": "C2/m", "property": "magnetic ordering temperature, exchange couplings and magnons", "method": {"name": "r²SCAN fit to collinear orders' energies, with a classical Monte Carlo", "program": "The DFT code and UppASD 6.0.2", "known_error": "On insulators in our tests, it came within a quarter of the measured ordering temperature for 8 of 17, and was mostly too high."}, "notes": ["These values belong to the calculated collinear order, which may well not be the real one, and another order would have others.", "The couplings are from the energies of collinear orders, with the relaxed crystal held. 15 runs were made, in cells of up to 64 atoms. The k-meshes have 24 to 45 points.", "The model leaves out anisotropy, which can hold a collinear order against a small gain.", "The Curie–Weiss temperature is much rougher than an ordering temperature, and can have the wrong sign where couplings compete.", "A coupling's neighbours are the number of such pairs that an atom of its first site has, on average.", "With the same couplings, quantum spins S would have mean-field and Curie–Weiss temperatures (S + 1)/S times as large as these classical ones.", "The values leave out spin–orbit coupling.", "The remaining notes are on the crystal's structure and ground state.", "The magnetic orders were compared without spin–orbit coupling, which is strong on Ta, and can change which is lowest.", "r²SCAN can choose the wrong magnetic order, or give one to a crystal that really has none."], "caution": "Some of these results are doubtful; see the notes after them.", "structure": {"cell": {"a": 8.987, "b": 5.749, "c": 5.218, "beta": 120.56}, "sites": [["Mg", "2a", 0, 0, 0], ["Ta", "2d", 0, 0.5, 0.5], ["F", "4i", 0.2453, 0, 0.3213], ["F", "8j", 0.0485, 0.2436, 0.7852]], "relaxed_in": "r²SCAN", "starting_structure": "a guess, made by putting other elements into a structure that a learned potential had relaxed, and scaling its cell"}, "values": {"curie_temperature_K": null, "mean_field_temperature_K": null, "curie_weiss_temperature_K": -1.6, "model_keeps_the_order": false, "magnon_bandwidth_meV": null, "mean_spins_with_what_they_induce_μB": {"Ta": 1.0}, "chief_couplings": [{"pair": "Ta–Ta", "distance_Å": 5.22, "neighbours": 2, "J_meV": -0.14}, {"pair": "Ta–Ta", "distance_Å": 5.33, "neighbours": 4, "J_meV": 0.0}, {"pair": "Ta–Ta", "distance_Å": 5.64, "neighbours": 4, "J_meV": 0.01}, {"pair": "Ta–Ta", "distance_Å": 5.75, "neighbours": 2, "J_meV": -0.08}, {"pair": "Ta–Ta", "distance_Å": 7.76, "neighbours": 4, "J_meV": 0.0}]}, "ground_state": {"method": "r²SCAN", "program": "dft", "energy_above_hull_meV_per_atom": 74, "magnetic_order": "ferromagnetic", "kind_of_order_is_decided_in_this_method": false}, "notes_on_the_results": {"notes": ["They are fitted to E = −Σ J e·e over pairs of unit vectors, so a positive J favours parallel spins. There are 7 couplings, out to 8.9 Å, which take in those of longer bonds. Of the couplings, 2 are too small to tell from none, and taken as none. The fit misses the energies by 0.00 meV per spin, where those energies span 0.48 meV per spin. One of the orders lies 0.43 meV per spin below the calculated order.", "All of one atom's couplings add up to: Ta −0.41 meV.", "Cooled in UppASD, the model ends in a spiral or canted state, 0.43 meV per spin below this order. In that state the Ta–Ta pairs at 5.22 Å that are parallel in this order have a mean cosine of −1.00, and the Ta–Ta pairs at 5.75 Å that are parallel in this order have a mean cosine of −1.00.", "In a classical Monte Carlo (UppASD) the cooled state orders at 0.69 K, against 1.7 K in mean field. Since that state isn't the collinear order that was calculated, neither of its temperatures is given as a value. In one direction its order has next to no stiffness, since its layers or chains are hardly coupled or since couplings cancel, and a lone layer or chain of such spins never quite orders. So the Monte Carlo's figure is only an estimate: the temperature at which the order spreads across the finite sample that was simulated, or across one of its layers. Whether and where the real crystal orders would depend on its anisotropy and on quantum fluctuations, which are left out.", "The remaining notes are on the crystal's structure and ground state.", "The crystal's relaxation began in space group Fm-3m with 8 atoms in the primitive cell, and didn't keep that symmetry.", "The magnetic order is undecided, since the lowest states are too close to rank with confidence.", "The gap depends on the order: in r²SCAN and on the same k-points, another state, with opposed spins and no net moment, has a gap that is 0.06 eV wider.", "Without a U, the gap in r²SCAN of a compound with moments on an open d shell can be several times too narrow."]}, "run_times": {"this_property": ["r²SCAN single point, 15 runs (spin-polarised): from 9 s (32 atoms, 45 k-points) to 47 s (64 atoms, 24 k-points) on 16 vCPUs (AMD EPYC), summing to 6.9 min.", "UppASD, classical Heisenberg Monte Carlo temperature scan with the model's ground state (4 spins and 32 couplings per cell, supercells of some thousands of spins): 40 s on 16 vCPUs (AMD EPYC).", "Together these used 2.0 vCPU-hours."]}}